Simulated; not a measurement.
{"reaction": "RhH(PF3)3 + SiH4 → RhH2(SiH3)(PF3)3", "what": "Oxidative addition in the gas: the metal inserts into the Si–H bond of SiH4.", "about": "One reaction of two uncharged molecules in the gas. The first is a precursor for atomic layer or chemical vapour deposition, a fragment of one or the product of its earlier exchanges, and the other a co-reactant, etchant, by-product or radical that it may meet. Such reactions run where doses overlap, and are only analogues of those on a surface. The reaction was listed by rule, so the same pair may react faster in another way, and its molecules may never have been made. Each is taken as a monomer, though some, such as BH3 and many of Al's, dimerise. Formulas show which atoms are joined, and no multiple bonds.", "method": {"program": "PySCF 2.15.1, in Gaussian basis sets with density fitting. Elements beyond Kr have scalar-relativistic core potentials, and lighter ones no relativity.", "search": "The learned potential OrbMol-v2 searched each molecule's shapes, conformers and spins. It sought the path from random guesses with the bonds half made, and by drawing the free molecules together, and followed each saddle down on both sides. Isomers of one complex are taken to interconvert freely.", "structures": "The lowest few forms of each molecule and the lowest path's saddles were relaxed in ωB97X-D3(BJ), in def2-TZVP with def2-SVP on C and H. So were that path's intermediates, and the reactants' complex and the deepest one where the potential binds them by over 34 kJ/mol, in one whole spin. That functional also gave the harmonic vibrations (by finite differences), the dipoles, the Mayer bond orders and the Hirshfeld charges, whose free atoms are spherical, spin-restricted Hartree–Fock ones.", "energies": "Single points on those structures in def2-TZVPD, with no counterpoise correction. ωB97M-V is the main method, and each molecule has the spin that is lowest in it. Open shells are unrestricted, and so is a singlet saddle, pair's complex or molecule with a partly filled d shell, where ωB97X-D3(BJ) finds that lower. Those states were tested for stability only in that functional, from which the others start. The d⁰ molecules of Cr, Ru and Os were tested too, unless a doubt says otherwise, but are taken as open shells only where all four functionals prefer that by 8 kJ/mol or more, since exact exchange favours it. Other singlet molecules are restricted and untested. r²SCAN has no exact exchange, and usually puts barriers too low. Spin–orbit coupling is left out, but for the levels of free O, OH and halogen atoms, which are from separate first-order PBE0 runs in our DFT code.", "thermal_terms": "Ideal gases at 1 bar, of rigid rotors with unscaled harmonic vibrations, each in one conformer. The entropy of modes under about 100 cm⁻¹ is damped by Grimme's formula. All the methods share these terms.", "rates": "Transition-state theory from the free reactants over each saddle, with Eckart's tunnelling. That is in series with their meeting, as hard spheres 5 Å across, and with the products' parting, by detailed balance with such a meeting (or for a single product, with its falling apart at kT/h). They're forward rates, in the limit of high pressure, with any complex in a steady state. An error of 10 kJ/mol changes one eightfold at 300 °C. The shared entropies' error can be tenfold too, and isn't in the spread."}, "known_errors": ["Against measurements on small molecules, ωB97M-V missed three of our five marks. Its reaction enthalpies are off by 7 kJ/mol on average (8%) in 27 cases with no transition metal, which passed, and by 20 (24%) in 14 with one, which missed. Its 16 rates of abstraction are off threefold on average, which passed. Its 12 other rates are off twentyfold, and their changes between like cases by 106%, which missed. The worst are its only two of transition metals: Ti(NMe2)4 with NH3 is ten million times too slow, for no known reason, and Fe(CO)4 with H2, which changes spin, 20,000 times too fast. Its 20 activation energies are off by 7 kJ/mol (42%), which missed. In that order CCSD(T), which lacks that Ti case, is off by 6%, 16%, elevenfold, eightfold and 21%. Four more cases have no calculated rate. Nearly all the rates are of silanes and germanes, and none is of Mo, W, Ru, Rh or Ir, nor of an exchange between centres, a silylation, an addition to an oxo or a transfer of O.", "In 47 random cases with a rate, most of them small, a separate search from other random starts gave one over ten times higher in 1 (2%), by 300,000 times, and over ten times lower in 2.", "DFT refines only the potential's lowest saddle for a stage, unless that fails. "], "molecules": {"RhH(PF3)3": {"spin": "singlet", "charges_e": ["Rh -0.06"], "dipole_D": 0.25, "symmetry_number": 2}, "SiH4": {"spin": "singlet", "reacting_bonds": ["Si–H 1.48 Å, order 0.96"], "charges_e": ["Si +0.29"], "dipole_D": 0.0, "symmetry_number": 12}, "RhH2(SiH3)(PF3)3": {"spin": "singlet", "reacting_bonds": ["Rh–Si 2.38 Å, order 0.84", "Rh–H 1.59 Å, order 0.80"], "charges_e": ["Rh +0.03"], "dipole_D": 1.25, "symmetry_number": 1}}, "the_parted_bond_in_the_product": "Si–H 2.51 Å, order 0.08", "reaction_enthalpy_at_298_K_kJ_mol": {"ωB97M-V": -87.2, "PW6B95-D3(BJ)": -71.9, "PBE0-D3(BJ)": -92.2, "r²SCAN-D4": -98.5, "range": "26.6 kJ/mol, 30% of their mean size", "signs": "agree"}, "of_which_zero_point_kJ_mol": 10.0, "reaction_entropy_at_298_K_J_mol_K": -154.1, "ωB97M-V_reaction_free_energy_at_1_bar_kJ_mol": {"100 °C": -29.4, "200 °C": -13.7, "300 °C": 1.8, "400 °C": 17.1}, "paths": [{"whole_spin": "singlet", "tries": 192, "path": "The lowest found. A lower one may exist.", "stages": [{"no_barrier": "On the potential the free reactants can fall together with no barrier into an intermediate, which in DFT relaxes on to a form of the product. ωB97X-D3(BJ) single points at 21 places on that approach, from +2 to -83 kJ/mol over those molecules in their lowest spins, show none over 4 kJ/mol, though one between two of them wouldn't show, and that functional and basis tend to bind more than ωB97M-V does."}]}], "rates": {"no_saddle": "The methods enter only by the reaction's free energy, so their agreement says nothing of the rate's error.", "°C": [100, 200, 300, 400], "log10_rate_constant_cm3_per_molecule_and_s": {"hard spheres": [-9.4, -9.3, -9.3, -9.3]}, "ωB97M-V_log10_chance_per_collision": [0.0, 0.0, 0.0, 0.0], "ωB97M-V_limited_at_300_°C_by": "the reactants' meeting, so this is only a ceiling, and the need to line up can make the real rate far lower"}, "doubts": ["A single product has to lose its energy in collisions, so at a reactor's low pressure the rate can be far lower, or the product may fall apart in another way."], "run_times": ["search over shapes, conformers and spins, with the learned potential OrbMol-v2, 3 runs (5 to 19 atoms): 13 to 88 s each on 4 vCPUs (AMD EPYC, Intel Xeon).", "ωB97X-D3(BJ) relaxations and vibrations, and single points in four functionals, in PySCF, 2 runs (14 to 19 atoms): 2,418 to 2,931 s each on 32 vCPUs (AMD EPYC).", "ωB97X-D3(BJ) relaxations and vibrations, and single points in four functionals, in PySCF (5 atoms): 24 s on 4 vCPUs (AMD EPYC).", "search for a reaction's path, with the learned potential OrbMol-v2, 2 runs (19 atoms): 705 to 857 s each on 16 vCPUs (AMD EPYC).", "ωB97X-D3(BJ) single points along a path, in PySCF (19 atoms): 2,420 s on 32 vCPUs (AMD EPYC).", "ωB97X-D3(BJ) saddle search and vibrations, and single points in four functionals, in PySCF (19 atoms): 2,608 s on 32 vCPUs (AMD EPYC).", "ωB97X-D3(BJ) relaxation of a complex, its vibrations, and single points in four functionals, in PySCF (19 atoms): 4,972 s on 32 vCPUs (AMD EPYC)."]}